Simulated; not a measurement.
{"property": "local vibrational modes of a defect", "host": "zinc-blende AlAs", "formula": "AlAs", "defect": "C on a site of As paired with O on a site of As", "symbol": "C_As–O_As", "charge": "0", "space_group_of_the_host": "F-43m", "series": ["Local modes of C on a site of As paired with another defect, in zinc-blende AlAs", "Local modes of C_As–O_As in zinc-blende AlAs, by charge", "Local modes of C_As–O_As(0) across hosts"], "method": "Every value is calculated by DFT, and not measured, in the plane-wave PAW program VASP 6.6.1, and is in the meta-GGA r²SCAN unless it's under another method's name. The cell has 64 sites, on the lattice of r²SCAN in our DFT code, with a shifted 2×2×2 k-mesh, a cutoff of 500 eV and the PAW files Al, As_GW, C_GW_new and O_GW_new. Each run began with a rough one in PBEsol. The form and spin that it starts from were the lowest at this charge in HSE06, in a search of many sites, shapes and spins in our DFT code, on an earlier build, in which this charge is stable for some Fermi levels. That leaves out states whose carrier spreads into the host's bands. Such a search misses a lower form in about 4% of cases. r²SCAN relaxed that start, and moved each light atom (C#1 and O#2) by ±0.02 Å along three axes. The other force constants began as the perfect supercell's in r²SCAN, with guessed springs for new bonds. Those that a local mode needs were then calculated, by further moves along it, until at least 95% of it lay along calculated moves. That analysis is by our own code. To compare methods, r²SCAN, the screened hybrid HSE06 and the GGAs PBEsol and RPBE were each set to relax the defect in a cell of 64 sites with one k-point, and to move it there along the highest of those modes, up to three (only the highest of a degenerate set), allowing for a small change in their shape. All keep that one lattice. Each method's own would change its values. There is no dispersion term, spin–orbit coupling, temperature or zero-point expansion of the lattice.", "lab_check": "For modes of heavier atoms, r²SCAN passed a check against 45 measured lines in semiconductors, with none in an oxide. It found no mode for one. Its harmonic values of the rest were 2.0% off on average and 9% at worst, and its changes between defects in one host were 8% off, with the right sign in 269 of the 270 that were over 3%. HSE06 was about 2% off, and PBEsol and RPBE 3 to 4% too low. Over both H and heavier atoms, 45 isotope shifts were 4.6% off. Most of the measured lines were read in abstracts, reviews and tables, and no mode in a gap of the host's bands was among them.", "known_error": "No larger cell was tried in this host. In silicon, a cell of this size with this k-mesh mostly gave wavenumbers up to 3% lower than one of 216 sites, and another structure for H beside Pt or Ag. Harder PAW files at 950 eV changed 115 defects' modes by 0.5% on average and 7% at most. Moving every atom changed three defects' by at most 0.2%. A mode near a band's edge can count as local in one cell and not in another, and one can be missed if it's weakly localised, above all in a gap, or if it lies mostly on a displaced neighbour. Under 1,000 cm⁻¹ HSE06's values, which come from its forces, are now and then rough. ", "definitions": "A local mode here lies outside the perfect crystal's phonon bands (over 1% above their top, or in a gap and 2.5% clear of them), and has at least 30% of its kinetic energy on the light atoms and their neighbours. The defect's other atoms may have modes of their own, which are given apart, and only where they were calculated and lie over 2% above the bands. The point group is that of the atoms within about 3 Å of the defect, to 0.05 Å. Modes that it makes degenerate are given as one, at their mean, since the cell's shape and its k-points can split them, and can lower the point group too. Wavenumbers are harmonic unless they're called anharmonic, and are for each element's commonest isotope. Whether a mode shows in infrared absorption or Raman scattering isn't calculated. A light atom's force constants and own wavenumbers are with every other atom held, along its three principal axes, and aren't lines of a spectrum. Its quartiles are those of the wavenumbers among which its kinetic energy along that axis is shared once all atoms move. Inside the host's bands these are rough, since they rest mostly on the perfect crystal's force constants, and are no sharp lines. A small v is a vacancy.", "notes": ["It may have further local modes, whose calculation didn't settle."], "structure_in_r²SCAN": {"shape": "One C lies on a 4-fold site of As, with 4 Al at 1.95 to 2.05 Å. One O lies 0.60 Å from a 4-fold site of As, with 3 Al at 1.93 to 1.94 Å. Those two atoms are 4.65 Å apart.", "point_group": "Cs", "atoms_Å": {"C#1": "0.000 0.000 0.000", "O#2": "-0.370 -3.278 3.277", "Al#3": "1.030 -4.215 4.215", "Al#4": "-1.305 -1.847 4.194", "Al#5": "-1.305 -4.194 1.847", "Al#6": "1.438 -0.935 0.936", "Al#7": "-1.173 -1.248 -1.107", "Al#8": "-1.173 1.107 1.248", "Al#9": "1.150 1.198 -1.197", "As#10": "2.680 -2.931 5.650", "As#11": "-2.660 -2.853 0.189", "As#12": "-0.038 -0.201 5.654", "As#13": "-2.660 -0.189 2.854", "As#14": "2.680 -5.650 2.932"}, "largest_force_left_eV/Å": 0.008}, "electrons_in_r²SCAN": {"net_spin_μB": 0, "least_gap_within_one_spin_at_the_k_point_eV": 1.84, "energies_of_other_net_spins_above_it_unrelaxed_with_64_sites_and_one_k_point_eV": {"2 μB": 1.86}}, "top_of_the_host's_phonon_bands_in_r²SCAN": "404 cm⁻¹, from the force constants of a perfect cell of 216 sites. Those lack the long-range field of the longest longitudinal optical waves, which may lie higher, or in a gap. Without that field a gap among the optical bands can also close, and a mode in it then isn't listed.", "local_modes": [{"r²SCAN_wavenumber_cm⁻¹": 693, "degeneracy": 1, "lies": "72% above the host's phonon bands", "motion": "It mainly stretches Al#6–C#1.", "shares_of_its_kinetic_energy": {"C#1": 0.8, "Al#6": 0.17}, "moves_for_a_longest_of_1": {"C#1": "-0.89 0.33 -0.33", "Al#6": "0.23 -0.14 0.14", "Al#7": "0.07 0.03 0.04", "Al#8": "0.07 -0.04 -0.03"}, "changes_of_bonds_with_those_moves": {"C#1–Al#6": 1.27, "C#1–Al#7": -0.57, "C#1–Al#8": -0.57, "C#1–Al#9": 0.13}, "direction_of_C#1's_move": "27° from a ⟨111⟩ direction", "isotopes_in_r²SCAN": [{"change": "¹³C in place of ¹²C at C#1", "wavenumber_cm⁻¹": 672, "shift_cm⁻¹": -21.7}], "by_method_with_64_sites_and_one_k_point_cm⁻¹": {"r²SCAN": 684, "HSE06": 690, "PBEsol": 674, "RPBE": 678}, "methods'_range_as_%_of_their_mean": 2.3}, {"r²SCAN_wavenumber_cm⁻¹": 602, "degeneracy": 1, "lies": "49% above the host's phonon bands", "shares_of_its_kinetic_energy": {"C#1": 0.83, "Al#7": 0.07, "Al#8": 0.07}, "moves_for_a_longest_of_1": {"C#1": "0.00 0.71 0.71", "Al#6": "0.00 -0.04 -0.04", "Al#7": "-0.08 -0.13 -0.12", "Al#8": "0.08 -0.12 -0.13", "Al#9": "0.00 -0.04 -0.04"}, "changes_of_bonds_with_those_moves": {"C#1–Al#7": 1.01, "C#1–Al#8": -1.01}, "direction_of_C#1's_move": "0° from a ⟨110⟩ direction", "isotopes_in_r²SCAN": [{"change": "¹³C in place of ¹²C at C#1", "wavenumber_cm⁻¹": 583, "shift_cm⁻¹": -19.6}], "by_method_with_64_sites_and_one_k_point_cm⁻¹": {"r²SCAN": 609, "HSE06": 615, "PBEsol": 608, "RPBE": 613}, "methods'_range_as_%_of_their_mean": 1.1}, {"r²SCAN_wavenumber_cm⁻¹": 575, "degeneracy": 1, "lies": "42% above the host's phonon bands", "motion": "It mainly stretches Al#9–C#1.", "shares_of_its_kinetic_energy": {"C#1": 0.81, "Al#9": 0.11, "Al#6": 0.03, "Al#8": 0.02, "Al#7": 0.02}, "moves_for_a_longest_of_1": {"C#1": "-0.49 -0.61 0.62", "Al#6": "-0.06 0.07 -0.07", "Al#7": "0.07 0.08 0.00", "Al#8": "0.07 0.00 -0.08", "Al#9": "0.12 0.15 -0.15"}, "changes_of_bonds_with_those_moves": {"C#1–Al#6": -0.34, "C#1–Al#7": -0.42, "C#1–Al#8": -0.42, "C#1–Al#9": 1.24}, "direction_of_C#1's_move": "6° from a ⟨111⟩ direction", "isotopes_in_r²SCAN": [{"change": "¹³C in place of ¹²C at C#1", "wavenumber_cm⁻¹": 557, "shift_cm⁻¹": -18.2}], "by_method_with_64_sites_and_one_k_point_cm⁻¹": {"r²SCAN": 581, "HSE06": 585, "PBEsol": 580, "RPBE": 578}, "methods'_range_as_%_of_their_mean": 1.2}, {"r²SCAN_wavenumber_cm⁻¹": 463, "degeneracy": 1, "lies": "15% above the host's phonon bands", "shares_of_its_kinetic_energy": {"O#2": 0.74, "Al#3": 0.09, "Al#4": 0.05, "Al#5": 0.05}, "moves_for_a_longest_of_1": {"C#1": "0.06 0.04 -0.04", "O#2": "-0.81 0.41 -0.43", "Al#3": "0.20 -0.12 0.12", "Al#4": "0.17 -0.08 0.08", "Al#5": "0.17 -0.08 0.09"}, "changes_of_bonds_with_those_moves": {"O#2–Al#3": 1.25, "O#2–Al#5": -0.62, "O#2–Al#4": -0.59}, "direction_of_O#2's_move": "18° from a ⟨111⟩ direction", "isotopes_in_r²SCAN": [{"change": "¹⁸O in place of ¹⁶O at O#2", "wavenumber_cm⁻¹": 444, "shift_cm⁻¹": -19.2}]}, {"r²SCAN_wavenumber_cm⁻¹": 452, "degeneracy": 1, "lies": "12% above the host's phonon bands", "shares_of_its_kinetic_energy": {"O#2": 0.72, "Al#5": 0.07, "Al#4": 0.06, "Al#3": 0.06}, "moves_for_a_longest_of_1": {"O#2": "0.01 -0.71 -0.70", "Al#3": "0.00 0.16 0.16", "Al#4": "-0.01 0.15 0.17", "Al#5": "0.01 0.17 0.15"}, "changes_of_bonds_with_those_moves": {"O#2–Al#5": -1.05, "O#2–Al#4": 1.06}, "direction_of_O#2's_move": "1° from a ⟨110⟩ direction", "isotopes_in_r²SCAN": [{"change": "¹⁸O in place of ¹⁶O at O#2", "wavenumber_cm⁻¹": 434, "shift_cm⁻¹": -17.9}]}, {"r²SCAN_wavenumber_cm⁻¹": 419, "degeneracy": 1, "lies": "4% above the host's phonon bands, but so near them that the longest longitudinal optical waves, which the cell lacks, may reach it", "motion": "It's mostly a motion of other atoms, with under a tenth of its kinetic energy on C#1 and O#2.", "shares_of_its_kinetic_energy": {"Al#6": 0.21, "Al#9": 0.2, "Al#7": 0.18, "Al#8": 0.18}, "moves_for_a_longest_of_1": {"C#1": "0.25 -0.19 0.18", "O#2": "0.26 0.16 -0.18", "Al#3": "0.06 -0.11 0.11", "Al#4": "-0.22 -0.03 0.18", "Al#5": "-0.22 -0.18 0.02", "Al#6": "0.77 -0.46 0.45", "Al#7": "-0.54 -0.49 -0.56", "Al#8": "-0.54 0.56 0.49", "Al#9": "0.22 0.67 -0.66", "As#11": "0.05 0.05 0.01", "As#13": "0.05 -0.01 -0.05"}, "changes_of_bonds_with_those_moves": {"C#1–Al#6": 0.63, "C#1–Al#7": 1.05, "C#1–Al#8": 1.05, "C#1–Al#9": 0.98, "O#2–Al#3": 0.13, "O#2–Al#5": 0.25, "O#2–Al#4": 0.26}}, {"r²SCAN_wavenumber_cm⁻¹": 267, "degeneracy": 1, "lies": "in the gap between the host's phonon bands, from 217 to 329 cm⁻¹", "shares_of_its_kinetic_energy": {"O#2": 0.44, "Al#3": 0.05, "Al#4": 0.05, "Al#5": 0.05, "Al#6": 0.04, "Al#7": 0.02, "Al#8": 0.02}, "moves_for_a_longest_of_1": {"C#1": "0.15 -0.10 0.11", "O#2": "0.59 0.58 -0.57", "Al#3": "0.10 0.18 -0.17", "Al#4": "0.18 0.10 -0.16", "Al#5": "0.18 0.16 -0.09", "Al#6": "0.22 -0.05 0.05", "Al#7": "0.12 -0.06 0.12", "Al#8": "0.12 -0.11 0.06", "Al#9": "-0.02 -0.04 0.04"}, "direction_of_O#2's_move": "1° from a ⟨111⟩ direction", "isotopes_in_r²SCAN": [{"change": "¹⁸O in place of ¹⁶O at O#2", "no_value": "It then mixes with other modes, or no longer counts as local."}]}, {"r²SCAN_wavenumber_cm⁻¹": 263, "degeneracy": 1, "lies": "in the gap between the host's phonon bands, from 217 to 329 cm⁻¹", "shares_of_its_kinetic_energy": {"Al#6": 0.19, "Al#9": 0.11, "O#2": 0.09, "C#1": 0.09, "Al#7": 0.08, "Al#8": 0.08}, "moves_for_a_longest_of_1": {"C#1": "-0.36 0.65 -0.66", "O#2": "0.53 0.51 -0.51", "Al#3": "0.10 0.15 -0.17", "Al#4": "0.16 0.06 -0.10", "Al#5": "0.16 0.10 -0.05", "Al#6": "-0.91 0.23 -0.23", "Al#7": "-0.28 0.33 -0.47", "Al#8": "-0.29 0.45 -0.34", "Al#9": "0.40 0.43 -0.44", "As#10": "0.02 0.01 -0.05", "As#11": "-0.07 -0.10 0.06", "As#13": "-0.06 -0.06 0.10", "As#14": "0.01 0.06 -0.01"}, "changes_of_bonds_with_those_moves": {"C#1–Al#9": 0.17}, "isotopes_in_r²SCAN": [{"change": "¹³C in place of ¹²C at C#1", "wavenumber_cm⁻¹": 262, "shift_cm⁻¹": -1.0}, {"change": "¹⁸O in place of ¹⁶O at O#2", "no_value": "It then mixes with other modes, or no longer counts as local."}]}, {"r²SCAN_wavenumber_cm⁻¹": 258, "degeneracy": 1, "lies": "in the gap between the host's phonon bands, from 217 to 329 cm⁻¹", "motion": "It's mostly a motion of other atoms, with under a tenth of its kinetic energy on C#1 and O#2.", "shares_of_its_kinetic_energy": {"Al#7": 0.28, "Al#8": 0.12, "Al#9": 0.1, "C#1": 0.09, "As#11": 0.05, "Al#6": 0.02}, "moves_for_a_longest_of_1": {"C#1": "-0.28 -0.66 -0.49", "O#2": "0.01 0.09 -0.02", "Al#3": "-0.01 0.02 -0.06", "Al#4": "-0.05 0.09 0.03", "Al#5": "0.07 0.07 0.03", "Al#6": "0.00 -0.01 -0.27", "Al#7": "-0.55 -0.69 -0.48", "Al#8": "0.12 -0.50 -0.41", "Al#9": "-0.34 -0.45 -0.24", "As#10": "0.06 0.02 -0.03", "As#11": "0.15 0.16 -0.12", "As#13": "-0.01 -0.05 0.04", "As#14": "-0.02 -0.05 -0.02"}, "changes_of_bonds_with_those_moves": {"C#1–Al#7": 0.16}, "isotopes_in_r²SCAN": [{"change": "¹³C in place of ¹²C at C#1", "wavenumber_cm⁻¹": 257, "shift_cm⁻¹": -1.0}]}, {"r²SCAN_wavenumber_cm⁻¹": 256, "degeneracy": 1, "lies": "in the gap between the host's phonon bands, from 217 to 329 cm⁻¹", "motion": "It's mostly a motion of other atoms, with under a tenth of its kinetic energy on C#1 and O#2.", "shares_of_its_kinetic_energy": {"Al#9": 0.23, "Al#8": 0.21, "C#1": 0.08, "As#13": 0.07, "Al#6": 0.06, "Al#7": 0.05, "As#11": 0.03}, "moves_for_a_longest_of_1": {"C#1": "0.75 -0.05 -0.47", "O#2": "-0.02 -0.13 0.17", "Al#3": "0.04 -0.13 0.10", "Al#4": "-0.04 -0.05 0.09", "Al#5": "0.01 -0.03 0.11", "Al#6": "0.00 -0.42 0.30", "Al#7": "0.41 0.10 -0.20", "Al#8": "0.70 -0.25 -0.60", "Al#9": "0.89 0.13 -0.43", "As#10": "-0.02 -0.06 -0.04", "As#11": "-0.16 -0.12 0.04", "As#13": "-0.21 -0.12 0.21", "As#14": "-0.06 0.00 0.06"}, "changes_of_bonds_with_those_moves": {"C#1–Al#8": -0.16, "C#1–Al#9": 0.16}, "isotopes_in_r²SCAN": [{"change": "¹³C in place of ¹²C at C#1", "wavenumber_cm⁻¹": 255, "shift_cm⁻¹": -0.9}]}, {"r²SCAN_wavenumber_cm⁻¹": 242, "degeneracy": 1, "lies": "in the gap between the host's phonon bands, from 217 to 329 cm⁻¹", "shares_of_its_kinetic_energy": {"Al#3": 0.25, "O#2": 0.12, "Al#5": 0.11, "Al#4": 0.09, "As#11": 0.08, "As#10": 0.07, "As#13": 0.07, "As#14": 0.06}, "moves_for_a_longest_of_1": {"C#1": "-0.07 -0.03 0.04", "O#2": "0.71 -0.32 0.42", "Al#3": "0.80 -0.40 0.45", "Al#4": "0.48 -0.33 0.09", "Al#5": "0.51 0.00 0.43", "Al#6": "0.04 0.04 -0.03", "Al#7": "-0.06 0.00 -0.02", "Al#8": "-0.07 0.03 0.02", "Al#9": "-0.13 -0.04 0.04", "As#10": "-0.22 -0.10 -0.21", "As#11": "-0.19 0.15 -0.24", "As#13": "-0.16 0.23 -0.16", "As#14": "-0.21 0.19 0.10"}, "changes_of_bonds_with_those_moves": {"O#2–Al#3": 0.12}, "isotopes_in_r²SCAN": [{"change": "¹⁸O in place of ¹⁶O at O#2", "wavenumber_cm⁻¹": 241, "shift_cm⁻¹": -1.8}]}, {"r²SCAN_wavenumber_cm⁻¹": 240, "degeneracy": 1, "lies": "in the gap between the host's phonon bands, from 217 to 329 cm⁻¹", "shares_of_its_kinetic_energy": {"Al#4": 0.21, "Al#5": 0.18, "O#2": 0.11, "As#12": 0.1, "Al#3": 0.05, "As#14": 0.03, "As#13": 0.03, "As#10": 0.02}, "moves_for_a_longest_of_1": {"C#1": "0.00 0.05 0.04", "O#2": "-0.06 0.70 0.65", "Al#3": "-0.06 0.39 0.32", "Al#4": "-0.24 0.77 0.59", "Al#5": "0.16 0.59 0.71", "Al#7": "0.00 0.07 0.03", "Al#8": "0.00 0.03 0.07", "Al#9": "0.01 0.08 0.07", "As#10": "-0.14 -0.06 -0.12", "As#11": "-0.11 0.05 -0.10", "As#12": "-0.15 -0.28 -0.27", "As#13": "0.14 -0.14 0.07", "As#14": "0.17 -0.15 -0.07"}, "changes_of_bonds_with_those_moves": {"O#2–Al#4": 0.11}, "isotopes_in_r²SCAN": [{"change": "¹⁸O in place of ¹⁶O at O#2", "wavenumber_cm⁻¹": 238, "shift_cm⁻¹": -1.7}]}], "light_atoms_in_r²SCAN": [{"atom": "C#1", "neighbours_Å": {"Al#6": 1.954, "Al#7": 2.039, "Al#8": 2.039, "Al#9": 2.047}, "principal_axes": [{"axis": "-0.91 0.29 -0.29", "force_constant_eV/Å²": 17.6, "own_wavenumber_cm⁻¹": 632, "quartiles_cm⁻¹": [690, 690, 690]}, {"axis": "0.00 0.71 0.71", "force_constant_eV/Å²": 13.8, "own_wavenumber_cm⁻¹": 558, "quartiles_cm⁻¹": [600, 600, 600]}, {"axis": "0.42 0.64 -0.64", "force_constant_eV/Å²": 12.3, "own_wavenumber_cm⁻¹": 528, "quartiles_cm⁻¹": [570, 570, 570]}]}, {"atom": "O#2", "neighbours_Å": {"Al#3": 1.928, "Al#5": 1.939, "Al#4": 1.939}, "principal_axes": [{"axis": "0.81 -0.41 0.42", "force_constant_eV/Å²": 10.4, "own_wavenumber_cm⁻¹": 421, "quartiles_cm⁻¹": [390, 460, 460]}, {"axis": "-0.01 0.71 0.70", "force_constant_eV/Å²": 9.87, "own_wavenumber_cm⁻¹": 410, "quartiles_cm⁻¹": [380, 450, 450]}, {"axis": "0.58 0.57 -0.57", "force_constant_eV/Å²": 5.63, "own_wavenumber_cm⁻¹": 309, "quartiles_cm⁻¹": [270, 270, 380]}]}], "bonds_by_method_with_64_sites_and_one_k_point_Å": {"C#1–Al#6": {"r²SCAN": 1.957, "HSE06": 1.955, "PBEsol": 1.96, "RPBE": 1.96}, "mean from O#2 to Al#3, Al#5 and Al#4": {"r²SCAN": 1.935, "HSE06": 1.933, "PBEsol": 1.931, "RPBE": 1.943}}, "host_crystal": {"primitive_cell_Å": ["2.8394 -2.8394 0.0000", "-2.8394 0.0000 -2.8393", "2.8394 2.8394 0.0000"], "supercell_matrices": {"64 sites": [[-2, -4, -2], [-2, 0, 2], [-2, 0, -2]]}}, "run_times": ["r²SCAN relaxation, force constants and local modes, in VASP, in the small cell, on a 2×2×2 k-mesh (64 atoms): 8,618 s on 32 vCPUs (AMD EPYC).", "r²SCAN relaxation and displacements, in VASP, in the small cell (64 atoms): 779 s on 16 vCPUs (Intel Xeon).", "HSE06 relaxation and displacements, in VASP, in the small cell (64 atoms): 778 s on 32 vCPUs (AMD EPYC).", "PBEsol relaxation and displacements, in VASP, in the small cell (64 atoms): 208 s on 16 vCPUs (Intel Xeon).", "RPBE relaxation and displacements, in VASP, in the small cell (64 atoms): 206 s on 16 vCPUs (AMD EPYC).", "r²SCAN single point at another spin, in VASP, in the small cell (64 atoms): 151 s on 16 vCPUs (Intel Xeon)."]}